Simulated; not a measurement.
{"formula": "La8Si3Sb3", "space_group": "C2", "property": "orbital make-up of the electronic states", "method": {"name": "r²SCAN+rVV10, with Löwdin's projections of the states", "program": "our DFT code", "known_error": "In our tests on 61 crystals, our DFT code and VASP agreed within 0.05 eV on a centre and 1 point on a share nine times in ten, but another choice of orbitals often changes a share by 10 to 60% of itself, and typically moves a centre by 0.1 eV, or by 0.3 for an early metal's d and 0.7 for a metal's p."}, "notes": ["Our DFT code projects the states on free atoms' orbitals, made orthogonal by Löwdin's method, and our own script averages over energy, so counts and shares are approximate.", "A shell's centre is the mean energy of the middle 80% of its filled states, over all its element's atoms, and its marks are the means around their 10% and 90% points. Its count includes its share of the bonds, so a formally empty shell has one too.", "Energies are from the Fermi level, and states are counted down to −12 eV, or −17 for La 5d, Si 3p, Sb 5s and Sb 5p. A shell may have gaps between its marks, so its centre is a mean and needn't be a level. Weight in a distant band can pull a mark far out, and the centre too.", "Densities of states are of both spins, and are converged to about 5%, except beside narrow peaks and in dips. Those at the Fermi level are averaged over about 0.1 eV, so beside a steep edge they take in its tail.", "The rest of the states lies in shells that aren't named, such as most elements' outer s, or in no orbital, as between the atoms. Most metals' empty p shells aren't projected on, so their neighbours' counts and shares take in part of that weight.", "The d shell of La is wide enough to take in part of the neighbours' states, so its weight in the filled states and at the Fermi level can be too high.", "The f shell of La is empty in the free atom, so its count is mixed in from other states, and its weight in the filled states and at the Fermi level depends much on the projection.", "These states are calculated without spin–orbit coupling, which would split Sb 5p."], "values": {"filled_shells": {"La 5d": {"electrons_per_atom": 2.1, "centre_eV": -2.07, "lower_mark_eV": null, "upper_mark_eV": -0.3}, "La 4f": {"electrons_per_atom": 0.1, "centre_eV": -1.54, "lower_mark_eV": -4.0, "upper_mark_eV": -0.3}, "Si 3p": {"electrons_per_atom": 3.0, "centre_eV": -1.56, "lower_mark_eV": -2.7, "upper_mark_eV": -1.0}, "Sb 5s": {"electrons_per_atom": 1.5, "centre_eV": -9.28, "lower_mark_eV": -9.5, "upper_mark_eV": -8.8}, "Sb 5p": {"electrons_per_atom": 3.6, "centre_eV": -2.55, "lower_mark_eV": -3.4, "upper_mark_eV": -1.4}}, "states_at_the_fermi_level_per_eV_per_atom": 0.99, "mean_states_per_eV_per_atom_in_ranges_from_the_fermi_level": {"−1.5 to 0 eV": 0.63, "−0.3 to 0 eV": 0.7, "0 to 0.3 eV": 1.06, "0 to 1.5 eV": 1.03}, "shares_at_the_fermi_level_percent": {"La 5d": 81, "La 4f": 6, "Si 3p": 4, "Sb 5p": 3, "the rest": 6}, "states_at_the_fermi_level_per_eV_per_atom_of_its_element": {"La 5d": 1.41, "La 4f": 0.11, "Si 3p": 0.2, "Sb 5s": 0.01, "Sb 5p": 0.12}}, "structure": {"cell": {"a": 13.367, "b": 9.459, "c": 9.567, "beta": 135.03}, "sites": [["La", "4c", 0.0583, 0, 0.3738], ["La", "4c", 0.0615, 0.3548, 0.2295], ["La", "4c", 0.1779, 0.7435, 0.1015], ["La", "4c", 0.1924, 0.614, 0.7698], ["Si", "2a", 0, 0.0475, 0], ["Si", "4c", 0.249, 0.4294, 0.1249], ["Sb", "2b", 0, 0.3093, 0.5], ["Sb", "4c", 0.129, 0.6765, 0.3813]], "relaxed_in": "r²SCAN+rVV10", "starting_structure": "a guess, made by putting other elements into another crystal's structure, and relaxing or resizing it with learned potentials"}, "ground_state": {"method": "r²SCAN+rVV10", "program": "our DFT code", "energy_above_hull_meV_per_atom": 7, "magnetic_order": "none"}, "notes_on_the_results": {"notes": ["Part of La 5d lies far down, among the s bands, which pull its lower mark down to −6.1 eV, so that isn't given as a value.", "Within 1.5 eV of the Fermi level the density of states, per eV and atom and averaged over about 0.1 eV, is highest (1.86) at the upper end of that range. Within 1.5 eV of the Fermi level it is lowest (0.010) at −0.50 eV."]}, "run_times": {"this_property": ["Our DFT code, r²SCAN+rVV10 single point with density of states (14 atoms, 6×6×6 k-mesh, 10×10×10 k-mesh for the density of states): 3.7 min on 16 vCPUs (AMD EPYC)."]}}